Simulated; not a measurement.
{"material": "P2₁/c GeS₂(001) on I222 Ag₂BaSnS₄(010)", "family": "junctions of semiconductors and insulators", "design": {"substrate": "Ag2BaSnS4", "film": "GeS2", "fit": 1}, "method": "One abrupt interface between two stoichiometric slabs in vacuum, at 0 K, with the film strained to the substrate. Indices are on the axes of each space group's standard setting. Each crystal was relaxed beforehand in r²SCAN+rVV10 in VASP. The learned potential PET-MAD ranked its faces and endings, and with D3 chose the arrangement, and but for magnetic metals and some other magnets set the film's thinning and inner displacements and each slab's far face, which DFT holds as they are. r²SCAN+rVV10 in our DFT code (PAW, 480 eV, dipole correction) relaxed up to 6 Å on each side of the interface, and the same atoms of each slab alone, for up to three pairs of endings. The values are those of the pair with the highest work of separation less the cost of its two cuts, which is the potential's less what the bare slabs gain in DFT. Band edges are those of the unstrained bulk crystals in HSE06, plus any spin–orbit shift from r²SCAN in VASP, lined up by the atoms' potentials in each slab's middle, and followed to the interface along any field there.", "check_against_measurements": {"summary": "The valence offsets were compared with published measurements on 103 pairs, whatever face was measured, and the conduction offsets on 40, many of them derived from measured gaps. They were 0.91 and 0.93 eV off (root mean square). Half of the valence offsets were within 0.38 eV, but 19 missed by over 1 eV, and the worst by 3.9 eV. Sorted afterwards, those with a face that is said to be made neutral by a partly filled plane, or with a warning of a field, did no better than predicting no change, and those with a gap of over 6 eV were about 1.2 eV off. The work and the dipole are unchecked. About a fifth of the library was added after this comparison: most of its magnets, ordered alloys and semimetals, every crystal of over 24 atoms, and those with Pr, Nd or a noble gas.", "properties": {"valence offset": {"bar": "missed, with a mean error in a change of 0.92 eV, against a bar of 0.35 and 1.76 for predicting no change", "least_change_taken_as_resolved": "0.95 eV"}, "conduction offset": {"bar": "missed, with a mean error in a change of 0.70 eV, against a bar of 0.35 and 1.42 for predicting no change", "least_change_taken_as_resolved": "0.95 eV"}}}, "warnings": ["Only those faces of GeS₂ that have small cells were tried, so it may have one of lower energy.", "Nothing tests how far the two crystals would react in time, or whether this interface could be grown. Other faces, endings or oxygen contents can give very different values."], "substrate": {"formula": "Ag2BaSnS4", "space_group": "I222", "lattice_lengths_A": [6.845, 7.15, 8.089], "face": "(010)", "cells_in_the_ending": 1, "outer_planes_before_relaxing": "S₂, Ag₂BaSn at 1.4 Å, S₂ at 2.8 Å", "on_the_relaxed_bare_face": "each element's outermost atom lies at a depth of 0.0 Å for S, 1.3 Å for Sn, 1.4 Å for Ag and 1.5 Å for Ba", "hse06_gap_eV": 1.32, "r2scan_rvv10_gap_without_spin_orbit_coupling_eV": 0.72, "spin_orbit_coupling_included": true, "bare_ionisation_energy_eV": 5.44, "bare_electron_affinity_eV": 4.12}, "film": {"formula": "GeS2", "space_group": "P2_1/c", "lattice_lengths_A": [6.717, 16.117, 11.461], "face": "(001)", "cells_in_the_ending": 1, "outer_planes_before_relaxing": "S₅, S at 0.5 Å, Ge₄S₂ at 1.3 Å, Ge₄S₂ at 2.2 Å", "on_the_relaxed_bare_face": "each element's outermost atom lies at a depth of 0.0 Å for S and 1.3 Å for Ge", "note": "The lattice lengths are the unstrained crystal's, and the bare levels the strained film's.", "hse06_gap_eV": 3.46, "r2scan_rvv10_gap_without_spin_orbit_coupling_eV": 2.72, "spin_orbit_coupling_included": true, "bare_ionisation_energy_eV": 7.15, "bare_electron_affinity_eV": 3.69}, "fit": "1 cell of GeS₂(001) on 2 of Ag₂BaSnS₄(010), with [100] along [100], in 110.7 Å² and 208 atoms; the film is strained by +1.9% and +0.4% in the plane and −0.5% along its normal", "values": {"valence_offset_eV": -1.88, "conduction_offset_eV": 0.26, "work_of_separation_J_per_m2": 0.23, "shortest_distance_across_A": 3.22, "interface_dipole_eV": -0.18, "alignment": "straddling (type I), with the lower conduction edge in Ag₂BaSnS₄ and the higher valence edge in Ag₂BaSnS₄"}, "standard_errors": {}, "definitions": {"valence_offset_eV": "The film's valence edge less the substrate's.", "conduction_offset_eV": "The film's conduction edge less the substrate's.", "work_of_separation_J_per_m2": "The energy to part the interface into two relaxed slabs, with the film still strained.", "shortest_distance_across_A": "The shortest distance between an atom of the substrate and one of the film.", "interface_dipole_eV": "How far joining raises the film's levels against the substrate's, from where a common vacuum level puts them."}, "search": ["the learned potential PET-MAD, with D3's dispersion, relaxed 32 placings, and has a work of separation of 0.24 J/m² for this one", "Ag₂BaSnS₄ ends, before relaxing and in one cell of its face, in S₂, Ag₂BaSn at 1.4 Å, S₂ at 2.8 Å", "GeS₂ ends, before relaxing and in one cell of its face, in S₅, S at 0.5 Å, Ge₄S₂ at 1.3 Å, Ge₄S₂ at 2.2 Å"], "other_endings": [], "bonding": "shortest distance across 3.22 Å (S–S, the film's atom first); contacts within 1.17 times their covalent radii and 0.7 Å of both atoms' shortest: S–Ba 0.9 per nm² at 3.47 Å", "structure": {"cell_A": [[6.845, 0.0, 0.0], [0.0, 16.179, 0.0], [0.0, 0.0, 60.48]], "symbols": "S S Ag Ag Ba Sn S S S S Ag Ag Ba Sn S S S S Ag Ag Ba Sn S S S S Ag Ag Ba Sn S S S S Ag Ag Ba Sn S S S S Ag Ag Ba Sn S S S S Ag Ag Ba Sn S S S S Ag Ag Ba Sn S S S S Ag Ag Ba Sn S S S S Ag Ag Ba Sn S S S S Ag Ag Ba Sn S S S S Ag Ag Ba Sn S S S S Ag Ag Ba Sn S S S S Ag Ag Ba Sn S S S S S S S S S Ge S Ge Ge Ge Ge Ge Ge S Ge S S S S S S S S S S S S S S Ge S Ge Ge Ge Ge Ge Ge S Ge S S S S S S S S S S S S S S Ge S Ge Ge Ge Ge Ge Ge S Ge S S S S S S S S S S S S S S Ge S Ge Ge Ge Ge Ge Ge S Ge S S S S S S S", "substrate_atoms": 112, "positions_from_the_learned_potential_A": [[4.74, 2.49, 6.75], [2.1, 5.6, 6.75], [0.14, 5.5, 8.16], [6.71, 2.59, 8.16], [3.42, 8.09, 8.28], [3.42, 4.05, 8.0], [1.96, 2.68, 9.41], [4.89, 5.41, 9.41], [1.41, 6.71, 10.41], [5.44, 1.39, 10.41], [3.4, 1.52, 11.76], [3.45, 6.56, 11.76], [0.0, 4.05, 11.73], [6.84, 0.0, 11.78], [5.45, 6.71, 13.17], [1.39, 1.38, 13.17], [4.81, 2.67, 13.96], [2.03, 5.42, 13.96], [0.0, 5.57, 15.35], [0.0, 2.52, 15.35], [3.42, 0.0, 15.35], [3.42, 4.04, 15.35], [2.03, 2.67, 16.74], [4.81, 5.42, 16.74], [1.39, 6.71, 17.53], [5.45, 1.38, 17.53], [3.42, 1.52, 18.92], [3.42, 6.57, 18.92], [0.0, 4.04, 18.92], [0.0, 0.0, 18.92], [5.45, 6.71, 20.32], [1.39, 1.38, 20.32], [4.81, 2.67, 21.11], [2.03, 5.42, 21.11], [0.0, 5.57, 22.5], [0.0, 2.52, 22.5], [3.42, 0.0, 22.5], [3.42, 4.04, 22.5], [2.03, 2.67, 23.89], [4.81, 5.42, 23.89], [1.39, 6.71, 24.68], [5.45, 1.38, 24.68], [3.44, 1.49, 26.09], [3.41, 6.58, 26.09], [0.0, 4.05, 26.11], [6.83, 16.16, 26.07], [5.45, 6.73, 27.44], [1.4, 1.36, 27.43], [4.82, 2.6, 28.32], [2.04, 5.47, 28.34], [6.84, 5.5, 29.64], [0.03, 2.59, 29.6], [3.35, 0.0, 29.7], [3.45, 4.05, 29.72], [2.01, 2.57, 30.93], [4.88, 5.46, 31.0], [4.74, 10.58, 6.75], [2.1, 13.69, 6.75], [0.14, 13.59, 8.16], [6.71, 10.68, 8.16], [3.42, 16.18, 8.28], [3.42, 12.14, 8.0], [1.96, 10.77, 9.41], [4.89, 13.5, 9.41], [1.41, 14.79, 10.41], [5.44, 9.48, 10.41], [3.4, 9.61, 11.76], [3.45, 14.65, 11.76], [0.0, 12.14, 11.73], [6.84, 8.09, 11.78], [5.45, 14.8, 13.17], [1.39, 9.47, 13.17], [4.81, 10.76, 13.96], [2.03, 13.51, 13.96], [0.0, 13.66, 15.35], [0.0, 10.61, 15.35], [3.42, 8.09, 15.35], [3.42, 12.13, 15.35], [2.03, 10.76, 16.74], [4.81, 13.51, 16.74], [1.39, 14.8, 17.53], [5.45, 9.47, 17.53], [3.42, 9.61, 18.92], [3.42, 14.66, 18.92], [0.0, 12.13, 18.92], [0.0, 8.09, 18.92], [5.45, 14.8, 20.32], [1.39, 9.47, 20.32], [4.81, 10.76, 21.11], [2.03, 13.51, 21.11], [0.0, 13.66, 22.5], [0.0, 10.61, 22.5], [3.42, 8.09, 22.5], [3.42, 12.13, 22.5], [2.03, 10.76, 23.89], [4.81, 13.51, 23.89], [1.39, 14.8, 24.68], [5.45, 9.47, 24.68], [3.47, 9.59, 26.13], [3.38, 14.65, 26.11], [0.0, 12.13, 26.14], [0.02, 8.11, 26.08], [5.42, 14.8, 27.46], [1.43, 9.48, 27.46], [4.91, 10.73, 28.45], [1.97, 13.5, 28.41], [6.76, 13.6, 29.69], [0.09, 10.68, 29.8], [3.46, 8.07, 29.72], [3.42, 12.11, 29.81], [2.11, 10.62, 31.12], [4.75, 13.7, 31.02], [5.41, 2.21, 53.73], [1.96, 2.29, 53.73], [3.3, 14.9, 53.59], [6.74, 5.62, 53.45], [2.58, 11.35, 53.37], [5.98, 9.15, 53.3], [5.89, 12.66, 52.47], [3.7, 13.05, 52.43], [2.47, 7.87, 52.36], [3.68, 2.53, 52.35], [0.28, 7.49, 52.31], [0.26, 1.9, 52.32], [2.52, 9.97, 51.63], [2.48, 15.57, 51.62], [5.92, 10.61, 51.63], [0.29, 15.98, 51.56], [5.92, 4.96, 51.48], [3.72, 4.56, 51.46], [3.63, 1.07, 50.69], [0.18, 3.24, 50.56], [2.87, 13.71, 50.46], [6.31, 6.82, 50.34], [0.8, 10.35, 50.25], [4.21, 10.29, 50.23], [5.31, 15.93, 47.97], [1.84, 15.88, 47.95], [3.2, 3.28, 47.89], [6.65, 12.57, 47.7], [2.54, 6.84, 47.68], [5.93, 9.03, 47.51], [5.83, 5.5, 46.77], [3.63, 5.13, 46.73], [2.42, 10.3, 46.64], [3.58, 15.63, 46.59], [0.22, 10.71, 46.55], [0.14, 0.11, 46.55], [2.47, 8.2, 45.92], [2.38, 2.61, 45.91], [5.87, 7.54, 45.87], [0.18, 2.22, 45.85], [5.82, 13.23, 45.73], [3.62, 13.59, 45.69], [3.51, 0.94, 44.95], [0.07, 14.94, 44.79], [2.79, 4.47, 44.76], [6.26, 11.38, 44.58], [0.77, 7.8, 44.52], [4.14, 7.84, 44.5], [5.22, 2.32, 42.27], [1.75, 2.36, 42.25], [3.11, 14.97, 42.18], [6.56, 5.69, 42.01], [2.45, 11.4, 41.97], [5.84, 9.22, 41.82], [5.74, 12.74, 41.08], [3.54, 13.12, 41.03], [2.33, 7.94, 40.92], [3.49, 2.62, 40.89], [0.13, 7.55, 40.86], [0.05, 1.96, 40.85], [2.37, 10.05, 40.21], [2.29, 15.64, 40.21], [5.78, 10.71, 40.18], [0.09, 16.03, 40.13], [5.73, 5.03, 40.04], [3.53, 4.66, 40.0], [3.42, 1.13, 39.25], [6.82, 3.31, 39.09], [2.71, 13.78, 39.05], [6.16, 6.88, 38.88], [0.67, 10.45, 38.82], [4.05, 10.4, 38.79], [5.19, 16.11, 36.55], [1.71, 16.11, 36.52], [2.98, 3.36, 36.38], [6.44, 12.66, 36.32], [2.38, 7.02, 36.23], [5.79, 9.04, 36.12], [5.6, 5.56, 35.21], [3.38, 5.26, 35.29], [2.19, 10.45, 35.2], [3.46, 15.79, 35.19], [6.83, 10.79, 35.19], [0.0, 0.22, 35.11], [2.24, 8.37, 34.48], [2.2, 2.72, 34.38], [5.7, 7.62, 34.43], [0.02, 2.26, 34.24], [5.59, 13.3, 34.34], [3.4, 13.72, 34.41], [3.4, 1.03, 33.47], [6.75, 14.98, 33.39], [2.49, 4.66, 33.34], [5.95, 11.41, 33.23], [0.58, 7.88, 33.03], [3.98, 8.14, 33.08]], "relaxed_positions_A": [[4.74, 2.49, 6.75], [2.1, 5.6, 6.75], [0.14, 5.5, 8.16], [6.71, 2.59, 8.16], [3.42, 8.09, 8.28], [3.42, 4.05, 8.0], [1.96, 2.68, 9.41], [4.89, 5.41, 9.41], [1.41, 6.71, 10.41], [5.44, 1.39, 10.41], [3.4, 1.52, 11.76], [3.45, 6.56, 11.76], [0.0, 4.05, 11.73], [6.84, 0.0, 11.78], [5.45, 6.71, 13.17], [1.39, 1.38, 13.17], [4.81, 2.67, 13.96], [2.03, 5.42, 13.96], [0.0, 5.57, 15.35], [0.0, 2.52, 15.35], [3.42, 0.0, 15.35], [3.42, 4.04, 15.35], [2.03, 2.67, 16.74], [4.81, 5.42, 16.74], [1.39, 6.71, 17.53], [5.45, 1.38, 17.53], [3.42, 1.52, 18.92], [3.42, 6.57, 18.92], [0.0, 4.04, 18.92], [0.0, 0.0, 18.92], [5.45, 6.71, 20.32], [1.39, 1.38, 20.32], [4.81, 2.67, 21.11], [2.03, 5.42, 21.11], [0.0, 5.57, 22.5], [0.0, 2.52, 22.5], [3.42, 0.0, 22.5], [3.42, 4.04, 22.5], [2.03, 2.67, 23.89], [4.81, 5.42, 23.89], [1.39, 6.71, 24.68], [5.45, 1.38, 24.68], [3.43, 1.5, 26.06], [3.41, 6.58, 26.07], [0.01, 4.05, 26.08], [6.83, 16.17, 26.06], [5.46, 6.72, 27.43], [1.41, 1.36, 27.42], [4.86, 2.62, 28.34], [2.04, 5.45, 28.37], [6.83, 5.5, 29.61], [0.08, 2.61, 29.6], [3.4, -0.0, 29.6], [3.48, 4.05, 29.75], [2.06, 2.54, 30.96], [4.9, 5.48, 31.03], [4.74, 10.58, 6.75], [2.1, 13.69, 6.75], [0.14, 13.59, 8.16], [6.71, 10.68, 8.16], [3.42, 16.18, 8.28], [3.42, 12.14, 8.0], [1.96, 10.77, 9.41], [4.89, 13.5, 9.41], [1.41, 14.79, 10.41], [5.44, 9.48, 10.41], [3.4, 9.61, 11.76], [3.45, 14.65, 11.76], [0.0, 12.14, 11.73], [6.84, 8.09, 11.78], [5.45, 14.8, 13.17], [1.39, 9.47, 13.17], [4.81, 10.76, 13.96], [2.03, 13.51, 13.96], [0.0, 13.66, 15.35], [0.0, 10.61, 15.35], [3.42, 8.09, 15.35], [3.42, 12.13, 15.35], [2.03, 10.76, 16.74], [4.81, 13.51, 16.74], [1.39, 14.8, 17.53], [5.45, 9.47, 17.53], [3.42, 9.61, 18.92], [3.42, 14.66, 18.92], [0.0, 12.13, 18.92], [0.0, 8.09, 18.92], [5.45, 14.8, 20.32], [1.39, 9.47, 20.32], [4.81, 10.76, 21.11], [2.03, 13.51, 21.11], [0.0, 13.66, 22.5], [0.0, 10.61, 22.5], [3.42, 8.09, 22.5], [3.42, 12.13, 22.5], [2.03, 10.76, 23.89], [4.81, 13.51, 23.89], [1.39, 14.8, 24.68], [5.45, 9.47, 24.68], [3.46, 9.59, 26.1], [3.4, 14.66, 26.08], [0.01, 12.12, 26.11], [0.02, 8.1, 26.07], [5.43, 14.79, 27.44], [1.43, 9.47, 27.46], [4.93, 10.74, 28.48], [1.97, 13.48, 28.44], [6.74, 13.57, 29.68], [0.13, 10.68, 29.78], [3.48, 8.07, 29.66], [3.43, 12.1, 29.84], [2.13, 10.59, 31.14], [4.75, 13.7, 31.05], [5.39, 2.29, 53.72], [1.94, 2.37, 53.72], [3.27, 14.98, 53.58], [6.72, 5.7, 53.45], [2.56, 11.43, 53.36], [5.96, 9.23, 53.29], [5.87, 12.74, 52.47], [3.68, 13.13, 52.42], [2.45, 7.95, 52.35], [3.66, 2.61, 52.34], [0.26, 7.57, 52.3], [0.24, 1.98, 52.32], [2.5, 10.05, 51.62], [2.46, 15.65, 51.61], [5.9, 10.69, 51.62], [0.27, 16.07, 51.56], [5.9, 5.04, 51.47], [3.7, 4.65, 51.45], [3.61, 1.15, 50.68], [0.16, 3.32, 50.55], [2.85, 13.79, 50.45], [6.29, 6.9, 50.33], [0.78, 10.43, 50.24], [4.19, 10.37, 50.22], [5.29, 16.01, 47.96], [1.82, 15.96, 47.94], [3.17, 3.36, 47.88], [6.63, 12.65, 47.7], [2.52, 6.93, 47.67], [5.91, 9.11, 47.5], [5.8, 5.58, 46.76], [3.61, 5.21, 46.72], [2.4, 10.38, 46.63], [3.56, 15.71, 46.58], [0.2, 10.79, 46.55], [0.12, 0.19, 46.54], [2.44, 8.28, 45.91], [2.36, 2.69, 45.9], [5.85, 7.62, 45.87], [0.16, 2.3, 45.84], [5.8, 13.31, 45.73], [3.6, 13.67, 45.68], [3.49, 1.02, 44.94], [0.05, 15.02, 44.78], [2.77, 4.55, 44.75], [6.24, 11.46, 44.57], [0.75, 7.88, 44.51], [4.12, 7.93, 44.49], [5.19, 2.4, 42.26], [1.73, 2.44, 42.24], [3.09, 15.05, 42.17], [6.54, 5.77, 42.0], [2.43, 11.48, 41.96], [5.82, 9.3, 41.81], [5.72, 12.82, 41.07], [3.52, 13.2, 41.02], [2.31, 8.03, 40.91], [3.46, 2.7, 40.88], [0.11, 7.63, 40.85], [0.02, 2.04, 40.84], [2.35, 10.13, 40.2], [2.27, 15.72, 40.2], [5.76, 10.79, 40.17], [0.07, 16.11, 40.13], [5.71, 5.11, 40.03], [3.51, 4.74, 39.99], [3.4, 1.21, 39.24], [6.8, 3.39, 39.08], [2.69, 13.86, 39.05], [6.13, 6.96, 38.88], [0.65, 10.54, 38.81], [4.03, 10.48, 38.79], [5.17, 16.09, 36.6], [1.68, 16.11, 36.56], [2.97, 3.37, 36.4], [6.41, 12.67, 36.3], [2.32, 7.02, 36.25], [5.73, 9.08, 36.13], [5.57, 5.59, 35.29], [3.35, 5.27, 35.3], [2.16, 10.45, 35.25], [3.43, 15.8, 35.22], [6.8, 10.8, 35.17], [-0.02, 0.22, 35.14], [2.21, 8.38, 34.5], [2.17, 2.72, 34.39], [5.66, 7.64, 34.45], [-0.0, 2.27, 34.29], [5.54, 13.31, 34.33], [3.36, 13.73, 34.43], [3.37, 1.02, 33.5], [6.7, 15.01, 33.41], [2.47, 4.66, 33.35], [5.94, 11.43, 33.21], [0.53, 7.93, 33.06], [3.92, 8.08, 33.1]], "largest_force_eV_per_A": 0.018}, "run_times": ["structure search with the learned potential PET-MAD and D3 (208 atoms): 507 s on 16 vCPUs (AMD EPYC).", "r²SCAN+rVV10 potentials and edges of a bulk crystal in our DFT code, 2 runs (8 to 48 atoms): 7 to 17 s each on 16 vCPUs (AMD EPYC).", "HSE06 band edges of a bulk crystal in our DFT code (8 atoms): 9 s on 16 vCPUs (AMD EPYC).", "HSE06 band edges of a bulk crystal in our DFT code (48 atoms): 70 s on 60 vCPUs (Intel Xeon).", "r²SCAN+rVV10 relaxation of a slab in our DFT code, 3 runs (96 to 208 atoms): 99 to 773 s each on 16 vCPUs (AMD EPYC).", "r²SCAN+rVV10 single point of a slab in our DFT code (208 atoms): 243 s on 60 vCPUs (AMD EPYC).", "r²SCAN+rVV10 single point of a slab in our DFT code, 2 runs (96 to 112 atoms): 144 to 151 s each on 16 vCPUs (AMD EPYC)."]}